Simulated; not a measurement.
{"material": "R-3m CdCN₂(01-12) on F-43m GaSb(100)", "family": "junctions of semiconductors and insulators", "design": {"substrate": "GaSb", "film": "CdCN2", "fit": 1}, "method": "One abrupt interface between two stoichiometric slabs in vacuum, at 0 K, with the film strained to the substrate. Indices are on the axes of each space group's standard setting. Each crystal was relaxed beforehand in r²SCAN+rVV10 in VASP. The learned potential PET-MAD ranked its faces and endings, and with D3 chose the arrangement, and but for magnetic metals and some other magnets set the film's thinning and inner displacements and each slab's far face, which DFT holds as they are. r²SCAN+rVV10 in our DFT code (PAW, 480 eV, dipole correction) relaxed up to 6 Å on each side of the interface, and the same atoms of each slab alone, for up to three pairs of endings. The values are those of the pair with the highest work of separation less the cost of its two cuts, which is the potential's less what the bare slabs gain in DFT. Band edges are those of the unstrained bulk crystals in HSE06, plus any spin–orbit shift from r²SCAN in VASP, lined up by the atoms' potentials in each slab's middle, and followed to the interface along any field there.", "check_against_measurements": {"summary": "The valence offsets were compared with published measurements on 103 pairs, whatever face was measured, and the conduction offsets on 40, many of them derived from measured gaps. They were 0.91 and 0.93 eV off (root mean square). Half of the valence offsets were within 0.38 eV, but 19 missed by over 1 eV, and the worst by 3.9 eV. Sorted afterwards, those with a face that is said to be made neutral by a partly filled plane, or with a warning of a field, did no better than predicting no change, and those with a gap of over 6 eV were about 1.2 eV off. The work and the dipole are unchecked. About a fifth of the library was added after this comparison: most of its magnets, ordered alloys and semimetals, every crystal of over 24 atoms, and those with Pr, Nd or a noble gas.", "properties": {"valence offset": {"bar": "missed, with a mean error in a change of 0.92 eV, against a bar of 0.35 and 1.76 for predicting no change", "least_change_taken_as_resolved": "0.95 eV"}, "conduction offset": {"bar": "missed, with a mean error in a change of 0.70 eV, against a bar of 0.35 and 1.42 for predicting no change", "least_change_taken_as_resolved": "0.95 eV"}}}, "known_limit": "Our DFT code often warns that a k-mesh, which is shifted off Γ, lacks the crystal's symmetry. For 107 bulk crystals with that warning, the HSE06 gaps were within 0.1 eV of VASP's. Its effect on the slabs is untested.", "warnings": ["Nothing tests how far the two crystals would react in time, or whether this interface could be grown. Other faces, endings or oxygen contents can give very different values."], "caution": "Some of these results are doubtful; see the notes after them.", "substrate": {"formula": "GaSb", "space_group": "F-43m", "lattice_lengths_A": [6.11, 6.11, 6.11], "face": "(100)", "cells_in_the_ending": 2, "outer_planes_before_relaxing": "Ga, Sb₂ at 1.5 Å", "on_the_relaxed_bare_face": "each element's outermost atom lies at a depth of 0.0 Å for Ga and 0.1 Å for Sb", "hse06_gap_eV": 0.61, "r2scan_rvv10_gap_without_spin_orbit_coupling_eV": 0.49, "spin_orbit_coupling_included": true, "bare_ionisation_energy_eV": 4.34, "bare_electron_affinity_eV": 3.73}, "film": {"formula": "CdCN2", "space_group": "R-3m", "lattice_lengths_A": [3.533, 3.533, 14.586], "face": "(01-12)", "cells_in_the_ending": 1, "outer_planes_before_relaxing": "N, CdC at 0.5 Å, N at 1.0 Å, N at 2.8 Å", "on_the_relaxed_bare_face": "each element's outermost atom lies at a depth of 0.0 Å for N, 0.4 Å for C and 0.5 Å for Cd", "note": "The lattice lengths are the unstrained crystal's, and the bare levels the strained film's.", "hse06_gap_eV": 3.6, "r2scan_rvv10_gap_without_spin_orbit_coupling_eV": 2.73, "spin_orbit_coupling_included": true, "bare_ionisation_energy_eV": 5.74, "bare_electron_affinity_eV": 2.14}, "fit": "6 cells of CdCN₂(01-12) on 6 of GaSb(100), with [20-2-1] along [001], in 112.0 Å² and 264 atoms; the film is strained by +4.8% and −4.4% in the plane and +0.6% along its normal", "values": {"valence_offset_eV": -2.17, "conduction_offset_eV": 0.82, "work_of_separation_J_per_m2": 0.63, "shortest_distance_across_A": 2.02, "interface_dipole_eV": -0.77, "alignment": "straddling (type I), with the lower conduction edge in GaSb and the higher valence edge in GaSb"}, "standard_errors": {}, "definitions": {"valence_offset_eV": "The film's valence edge less the substrate's.", "conduction_offset_eV": "The film's conduction edge less the substrate's.", "work_of_separation_J_per_m2": "The energy to part the interface into two relaxed slabs, with the film still strained.", "shortest_distance_across_A": "The shortest distance between an atom of the substrate and one of the film.", "interface_dipole_eV": "How far joining raises the film's levels against the substrate's, from where a common vacuum level puts them."}, "search": ["the learned potential PET-MAD, with D3's dispersion, relaxed 32 placings of 2 pairs of endings, and has a work of separation of 0.61 J/m² for this one", "GaSb(100) is made neutral by a partly filled outer plane, and ends, before relaxing and in 2 cells of its face, in Ga, Sb₂ at 1.5 Å", "CdCN₂ ends, before relaxing and in one cell of its face, in N, CdC at 0.5 Å, N at 1.0 Å, N at 2.8 Å"], "other_endings": ["in the same DFT with GaSb ending in Sb, Ga₂ at 1.5 Å, which ranks 0.60 J/m² behind: valence offset −0.89 eV, conduction offset +2.09 eV, dipole −0.18 eV and work of separation 0.28 J/m², with a bare ionisation energy of 5.02 eV for GaSb and N–Sb nearest across (its joined cell's furthest atom, of Ga, moved 0.98 Å; less sure, for next to no gap in the joined cell and states deep in a bare slab's gap)"], "bonding": "shortest distance across 2.02 Å (N–Ga, the film's atom first); contacts within 1.17 times their covalent radii and 0.7 Å of both atoms' shortest: N–Ga 3.6 per nm² at 2.02–2.13 Å, Cd–Sb 4.5 per nm² at 2.80–3.29 Å", "structure": {"cell_A": [[4.32, 4.32, 0.0], [-12.961, 12.961, 0.0], [0.0, 0.0, 56.0]], "symbols": "Ga Sb Sb Ga Ga Sb Sb Ga Ga Sb Sb Ga Ga Sb Sb Ga Ga Sb Sb Ga Ga Sb Sb Ga Ga Sb Sb Ga Ga Sb Sb Ga Ga Sb Sb Ga Ga Sb Sb Ga Ga Sb Sb Ga Ga Sb Sb Ga Ga Sb Sb Ga Ga Sb Sb Ga Ga Sb Sb Ga Ga Sb Sb Ga Ga Sb Sb Ga Ga Sb Sb Ga Ga Sb Sb Ga Ga Sb Sb Ga Ga Sb Sb Ga Ga Sb Sb Ga Ga Sb Sb Ga Ga Sb Sb Ga N Cd C N N Cd C N N Cd C N N Cd C N N Cd C N N Cd C N N Cd C N N Cd C N N Cd C N N Cd C N N Cd C N N Cd C N N Cd C N N Cd C N N Cd C N N Cd C N N Cd C N N Cd C N N Cd C N N Cd C N N Cd C N N Cd C N N Cd C N N Cd C N N Cd C N N Cd C N N Cd C N N Cd C N N Cd C N N Cd C N N Cd C N N Cd C N N Cd C N N Cd C N N Cd C N N Cd C N N Cd C N N Cd C N N Cd C N N Cd C N N Cd C N N Cd C N", "substrate_atoms": 96, "positions_from_the_learned_potential_A": [[-4.31, 4.32, 6.94], [1.84, 4.32, 7.06], [-1.82, 4.32, 7.06], [-2.16, 6.48, 8.66], [2.16, 6.48, 8.67], [0.0, 2.15, 10.24], [-0.0, 6.49, 10.24], [-0.0, 0.0, 11.76], [-0.0, 4.32, 11.76], [2.16, 4.32, 13.28], [-2.16, 4.32, 13.28], [2.16, 2.16, 14.81], [2.16, 6.48, 14.81], [-0.0, 2.16, 16.34], [-0.0, 6.48, 16.34], [-4.32, 4.32, 17.87], [-0.0, 4.32, 17.87], [2.16, 4.32, 19.39], [-2.16, 4.32, 19.39], [2.16, 2.16, 20.92], [-2.16, 2.16, 20.92], [-0.0, 2.16, 22.45], [-0.0, 6.48, 22.45], [-4.32, 4.32, 23.97], [-0.0, 4.32, 23.97], [2.11, 4.31, 25.49], [-2.16, 4.37, 25.55], [-2.21, 6.54, 27.19], [-2.12, 2.16, 27.04], [-0.02, 1.59, 28.49], [0.04, 6.54, 28.7], [-0.0, 3.99, 29.44], [-8.63, 8.64, 6.94], [-2.48, 8.64, 7.06], [-6.14, 8.64, 7.06], [-6.48, 10.8, 8.66], [-2.16, 10.8, 8.67], [-4.32, 6.47, 10.24], [-4.32, 10.81, 10.24], [-4.32, 4.32, 11.76], [-4.32, 8.64, 11.76], [-2.16, 8.64, 13.28], [-6.48, 8.64, 13.28], [-2.16, 6.48, 14.81], [-2.16, 10.8, 14.81], [-4.32, 6.48, 16.34], [-4.32, 10.8, 16.34], [-8.64, 8.64, 17.87], [-4.32, 8.64, 17.87], [-2.16, 8.64, 19.39], [-6.48, 8.64, 19.39], [-2.16, 6.48, 20.92], [-2.16, 10.8, 20.92], [-4.32, 6.48, 22.45], [-4.32, 10.8, 22.45], [-8.64, 8.64, 23.97], [-4.32, 8.64, 23.97], [-2.15, 8.67, 25.54], [-6.43, 8.67, 25.47], [-6.41, 10.84, 27.01], [-6.42, 6.55, 27.06], [-4.36, 6.43, 28.75], [-4.24, 11.34, 28.52], [-4.26, 8.97, 29.55], [-12.95, 12.96, 6.94], [-6.8, 12.96, 7.06], [-10.46, 12.96, 7.06], [2.16, 2.16, 8.66], [-6.48, 15.12, 8.67], [-8.64, 10.79, 10.24], [-8.64, 15.13, 10.24], [-8.64, 8.64, 11.76], [-8.64, 12.96, 11.76], [-6.48, 12.96, 13.28], [-10.8, 12.96, 13.28], [-6.48, 10.8, 14.81], [-6.48, 15.12, 14.81], [-8.64, 10.8, 16.34], [-8.64, 15.12, 16.34], [-0.0, 0.0, 17.87], [-8.64, 12.96, 17.87], [-6.48, 12.96, 19.39], [-10.8, 12.96, 19.39], [-6.48, 10.8, 20.92], [-6.48, 15.12, 20.92], [-8.64, 10.8, 22.45], [-8.64, 15.12, 22.45], [-0.0, 0.0, 23.97], [-8.64, 12.96, 23.97], [-6.5, 12.95, 25.44], [-10.79, 12.93, 25.45], [-10.83, 15.06, 27.0], [-6.51, 15.09, 26.98], [-8.62, 10.36, 28.39], [-8.69, 15.34, 28.54], [-8.66, 12.81, 29.2], [-8.29, 16.05, 49.06], [3.11, 4.73, 48.58], [-8.41, 14.91, 48.66], [0.83, 1.5, 48.25], [-10.65, 12.43, 46.26], [0.79, 1.23, 45.86], [2.95, 3.39, 45.78], [-10.1, 15.22, 45.31], [0.75, 0.81, 43.54], [-10.22, 14.84, 43.0], [-12.38, 12.68, 43.0], [-8.24, 15.92, 42.47], [-6.65, 13.83, 40.7], [-8.26, 15.61, 40.16], [-1.06, 1.22, 40.16], [3.08, 4.45, 39.63], [-8.29, 15.32, 37.86], [3.06, 4.14, 37.33], [-8.46, 14.23, 37.33], [0.72, 0.9, 36.79], [-10.71, 11.68, 34.94], [-12.17, 13.58, 34.52], [-9.98, 15.66, 34.5], [-10.06, 14.53, 34.02], [-12.02, 13.46, 32.09], [-10.09, 14.59, 31.65], [-12.15, 12.25, 31.88], [-7.97, 15.38, 31.72], [-9.01, 11.01, 49.06], [-10.57, 12.65, 48.58], [-9.13, 9.87, 48.66], [-8.53, 13.74, 48.25], [-7.05, 11.71, 46.26], [-8.57, 13.47, 45.86], [-10.73, 11.31, 45.78], [-6.5, 14.5, 45.31], [-8.61, 13.05, 43.54], [-6.62, 14.12, 43.0], [-8.78, 11.96, 43.0], [-8.96, 10.88, 42.47], [-7.37, 8.79, 40.7], [-8.98, 10.57, 40.16], [-10.42, 13.46, 40.16], [-10.6, 12.37, 39.63], [-9.01, 10.28, 37.86], [-10.62, 12.06, 37.33], [-9.18, 9.19, 37.33], [-8.64, 13.14, 36.79], [-7.22, 10.89, 34.95], [-8.68, 12.72, 34.59], [-6.52, 14.85, 34.55], [-6.65, 13.69, 34.17], [-8.67, 12.62, 31.23], [-6.64, 13.55, 31.88], [-8.83, 11.41, 31.53], [-8.96, 10.26, 31.8], [-1.81, 9.57, 49.06], [-3.37, 11.21, 48.58], [-1.93, 8.43, 48.66], [-5.65, 7.98, 48.25], [-4.17, 5.95, 46.26], [-5.69, 7.71, 45.86], [-3.53, 9.87, 45.78], [-3.62, 8.74, 45.31], [-5.73, 7.29, 43.54], [-3.74, 8.36, 43.0], [-5.9, 6.2, 43.0], [-1.76, 9.44, 42.47], [-0.17, 7.35, 40.7], [-1.78, 9.13, 40.16], [-7.54, 7.7, 40.16], [-3.4, 10.93, 39.63], [-1.8, 8.84, 37.86], [-3.42, 10.62, 37.33], [-1.98, 7.75, 37.33], [-5.76, 7.38, 36.79], [-4.27, 5.22, 34.98], [-5.91, 6.95, 34.53], [-3.73, 9.04, 34.43], [-3.84, 7.94, 33.9], [-6.18, 6.41, 32.16], [-4.05, 7.08, 31.75], [-2.31, 9.77, 31.55], [-2.74, 8.82, 30.9], [-5.41, 10.29, 49.06], [-6.97, 11.93, 48.58], [-5.53, 9.15, 48.66], [-4.93, 13.02, 48.25], [-3.45, 10.99, 46.26], [-4.97, 12.75, 45.86], [-7.13, 10.59, 45.78], [-7.22, 9.46, 45.31], [-5.01, 12.33, 43.54], [-7.34, 9.08, 43.0], [-5.18, 11.24, 43.0], [-5.36, 10.16, 42.47], [-3.77, 8.07, 40.7], [-5.38, 9.85, 40.16], [-6.82, 12.74, 40.16], [-7.0, 11.65, 39.63], [-5.41, 9.56, 37.86], [-7.02, 11.34, 37.33], [-5.58, 8.47, 37.33], [-5.04, 12.42, 36.79], [-3.62, 10.13, 34.99], [-5.11, 11.9, 34.52], [-7.33, 9.77, 34.44], [-7.41, 8.65, 33.94], [-5.36, 11.55, 32.1], [-7.64, 8.3, 31.54], [-5.54, 10.45, 31.58], [-5.67, 9.35, 31.05], [-2.53, 4.53, 49.06], [-4.09, 6.17, 48.58], [-2.65, 3.39, 48.66], [-2.05, 7.26, 48.25], [-0.57, 5.23, 46.26], [-2.09, 6.99, 45.86], [-4.25, 4.83, 45.78], [-0.02, 8.02, 45.31], [-2.13, 6.57, 43.54], [-0.14, 7.64, 43.0], [-2.3, 5.48, 43.0], [-2.48, 4.4, 42.47], [-0.89, 2.31, 40.7], [-2.5, 4.09, 40.16], [-3.94, 6.98, 40.16], [-4.12, 5.89, 39.63], [-2.52, 3.8, 37.86], [-4.14, 5.58, 37.33], [-2.7, 2.71, 37.33], [-2.16, 6.66, 36.79], [-0.57, 4.64, 34.98], [-2.16, 6.32, 34.51], [-0.08, 8.52, 34.32], [-0.21, 7.47, 33.67], [-2.28, 5.76, 32.2], [-0.16, 7.12, 31.47], [-1.89, 4.82, 31.53], [-1.46, 3.9, 30.83], [1.07, 3.81, 49.06], [-0.49, 5.45, 48.58], [0.95, 2.67, 48.66], [1.55, 6.54, 48.25], [3.03, 4.51, 46.26], [1.51, 6.27, 45.86], [-0.65, 4.11, 45.78], [-0.74, 2.98, 45.31], [1.47, 5.85, 43.54], [-0.86, 2.6, 43.0], [1.3, 4.76, 43.0], [1.12, 3.68, 42.47], [-10.25, 14.55, 40.7], [1.1, 3.37, 40.16], [-0.34, 6.26, 40.16], [-0.52, 5.17, 39.63], [1.08, 3.08, 37.86], [-0.54, 4.86, 37.33], [0.9, 1.99, 37.33], [1.44, 5.94, 36.79], [3.04, 3.84, 34.95], [1.5, 5.69, 34.51], [-0.64, 3.52, 34.49], [-0.71, 2.39, 34.02], [1.55, 5.52, 32.21], [-0.65, 2.0, 31.72], [1.51, 4.44, 31.64], [1.44, 3.39, 31.01]], "relaxed_positions_A": [[-4.31, 4.32, 6.94], [1.84, 4.32, 7.06], [-1.82, 4.32, 7.06], [-2.16, 6.48, 8.66], [2.16, 6.48, 8.67], [0.0, 2.15, 10.24], [-0.0, 6.49, 10.24], [0.0, 0.0, 11.76], [0.0, 4.32, 11.76], [2.16, 4.32, 13.28], [-2.16, 4.32, 13.28], [2.16, 2.16, 14.81], [2.16, 6.48, 14.81], [0.0, 2.16, 16.34], [0.0, 6.48, 16.34], [-4.32, 4.32, 17.87], [0.0, 4.32, 17.87], [2.16, 4.32, 19.39], [-2.16, 4.32, 19.39], [2.16, 2.16, 20.92], [-2.16, 2.16, 20.92], [0.0, 2.16, 22.45], [0.0, 6.48, 22.45], [-4.32, 4.32, 23.97], [0.0, 4.32, 23.97], [2.11, 4.3, 25.5], [-2.16, 4.37, 25.55], [-2.2, 6.53, 27.17], [-2.12, 2.15, 27.01], [-0.03, 1.62, 28.49], [0.05, 6.52, 28.68], [-0.03, 4.01, 29.39], [-8.63, 8.64, 6.94], [-2.48, 8.64, 7.06], [-6.14, 8.64, 7.06], [-6.48, 10.8, 8.66], [-2.16, 10.8, 8.67], [-4.32, 6.47, 10.24], [-4.32, 10.81, 10.24], [-4.32, 4.32, 11.76], [-4.32, 8.64, 11.76], [-2.16, 8.64, 13.28], [-6.48, 8.64, 13.28], [-2.16, 6.48, 14.81], [-2.16, 10.8, 14.81], [-4.32, 6.48, 16.34], [-4.32, 10.8, 16.34], [-8.64, 8.64, 17.87], [-4.32, 8.64, 17.87], [-2.16, 8.64, 19.39], [-6.48, 8.64, 19.39], [-2.16, 6.48, 20.92], [-2.16, 10.8, 20.92], [-4.32, 6.48, 22.45], [-4.32, 10.8, 22.45], [-8.64, 8.64, 23.97], [-4.32, 8.64, 23.97], [-2.15, 8.65, 25.55], [-6.43, 8.69, 25.5], [-6.48, 10.86, 27.03], [-6.38, 6.54, 27.03], [-4.34, 6.38, 28.75], [-4.2, 11.26, 28.53], [-4.19, 8.91, 29.51], [-12.95, 12.96, 6.94], [-6.8, 12.96, 7.06], [-10.46, 12.96, 7.06], [2.16, 2.16, 8.66], [-6.48, 15.12, 8.67], [-8.64, 10.79, 10.24], [-8.64, 15.13, 10.24], [-8.64, 8.64, 11.76], [-8.64, 12.96, 11.76], [-6.48, 12.96, 13.28], [-10.8, 12.96, 13.28], [-6.48, 10.8, 14.81], [-6.48, 15.12, 14.81], [-8.64, 10.8, 16.34], [-8.64, 15.12, 16.34], [0.0, 0.0, 17.87], [-8.64, 12.96, 17.87], [-6.48, 12.96, 19.39], [-10.8, 12.96, 19.39], [-6.48, 10.8, 20.92], [-6.48, 15.12, 20.92], [-8.64, 10.8, 22.45], [-8.64, 15.12, 22.45], [0.0, 0.0, 23.97], [-8.64, 12.96, 23.97], [-6.5, 12.97, 25.46], [-10.8, 12.94, 25.45], [-10.81, 15.06, 26.99], [-6.55, 15.11, 26.97], [-8.69, 10.38, 28.45], [-8.72, 15.32, 28.62], [-8.68, 12.8, 29.18], [-8.24, 16.08, 48.98], [3.15, 4.76, 48.5], [-8.36, 14.93, 48.58], [0.88, 1.53, 48.17], [-10.6, 12.46, 46.18], [0.83, 1.26, 45.78], [2.99, 3.41, 45.71], [-10.05, 15.25, 45.23], [0.8, 0.84, 43.46], [-10.18, 14.87, 42.92], [-12.34, 12.71, 42.92], [-8.2, 15.94, 42.39], [-6.6, 13.85, 40.62], [-8.21, 15.64, 40.09], [-1.02, 1.24, 40.09], [3.13, 4.47, 39.55], [-8.24, 15.34, 37.78], [3.11, 4.17, 37.25], [-8.41, 14.25, 37.25], [0.77, 0.92, 36.72], [-10.67, 11.68, 34.9], [-12.12, 13.59, 34.43], [-9.93, 15.68, 34.45], [-10.0, 14.55, 33.97], [-11.95, 13.44, 32.09], [-10.03, 14.6, 31.55], [-12.06, 12.22, 31.91], [-7.89, 15.35, 31.77], [-8.96, 11.04, 48.98], [-10.53, 12.68, 48.5], [-9.08, 9.89, 48.58], [-8.48, 13.77, 48.17], [-7.0, 11.74, 46.18], [-8.53, 13.5, 45.78], [-10.69, 11.33, 45.71], [-6.45, 14.53, 45.23], [-8.56, 13.08, 43.46], [-6.57, 14.15, 42.92], [-8.74, 11.99, 42.92], [-8.92, 10.9, 42.39], [-7.32, 8.81, 40.62], [-8.93, 10.6, 40.09], [-10.38, 13.48, 40.09], [-10.55, 12.39, 39.55], [-8.96, 10.3, 37.78], [-10.57, 12.09, 37.25], [-9.13, 9.21, 37.25], [-8.59, 13.17, 36.72], [-7.18, 10.91, 34.93], [-8.63, 12.7, 34.48], [-6.48, 14.85, 34.5], [-6.61, 13.7, 34.09], [-8.59, 12.58, 31.26], [-6.55, 13.52, 31.78], [-8.73, 11.37, 31.59], [-8.85, 10.21, 31.85], [-1.76, 9.59, 48.98], [-3.33, 11.24, 48.5], [-1.88, 8.45, 48.58], [-5.6, 8.01, 48.17], [-4.12, 5.98, 46.18], [-5.65, 7.74, 45.78], [-3.49, 9.89, 45.71], [-3.57, 8.77, 45.23], [-5.68, 7.32, 43.46], [-3.69, 8.39, 42.92], [-5.86, 6.23, 42.92], [-1.72, 9.46, 42.39], [-0.12, 7.37, 40.62], [-1.73, 9.16, 40.09], [-7.5, 7.72, 40.09], [-3.35, 10.95, 39.55], [-1.76, 8.86, 37.78], [-3.37, 10.65, 37.25], [-1.93, 7.77, 37.25], [-5.71, 7.41, 36.72], [-4.25, 5.22, 34.95], [-5.89, 6.95, 34.42], [-3.69, 9.03, 34.42], [-3.78, 7.93, 33.87], [-6.15, 6.36, 32.14], [-4.03, 7.04, 31.69], [-2.25, 9.7, 31.53], [-2.64, 8.75, 30.87], [-5.36, 10.31, 48.98], [-6.93, 11.96, 48.5], [-5.48, 9.17, 48.58], [-4.88, 13.05, 48.17], [-3.4, 11.02, 46.18], [-4.93, 12.78, 45.78], [-7.09, 10.61, 45.71], [-7.17, 9.49, 45.23], [-4.96, 12.36, 43.46], [-7.29, 9.11, 42.92], [-5.14, 11.27, 42.92], [-5.32, 10.18, 42.39], [-3.72, 8.09, 40.62], [-5.33, 9.88, 40.09], [-6.78, 12.76, 40.09], [-6.95, 11.67, 39.55], [-5.36, 9.58, 37.78], [-6.97, 11.37, 37.25], [-5.53, 8.49, 37.25], [-4.99, 12.45, 36.72], [-3.59, 10.12, 34.97], [-5.06, 11.9, 34.41], [-7.27, 9.77, 34.45], [-7.36, 8.65, 33.96], [-5.38, 11.48, 32.1], [-7.66, 8.23, 31.12], [-5.53, 10.37, 31.59], [-5.63, 9.27, 31.04], [-2.48, 4.55, 48.98], [-4.05, 6.2, 48.5], [-2.6, 3.41, 48.58], [-2.0, 7.29, 48.17], [-0.52, 5.26, 46.18], [-2.05, 7.02, 45.78], [-4.21, 4.85, 45.71], [0.03, 8.05, 45.23], [-2.08, 6.6, 43.46], [-0.09, 7.67, 42.92], [-2.26, 5.51, 42.92], [-2.44, 4.42, 42.39], [-0.84, 2.33, 40.62], [-2.45, 4.12, 40.09], [-3.9, 7.0, 40.09], [-4.07, 5.91, 39.55], [-2.48, 3.82, 37.78], [-4.09, 5.61, 37.25], [-2.65, 2.73, 37.25], [-2.11, 6.69, 36.72], [-0.53, 4.64, 34.93], [-2.11, 6.32, 34.42], [-0.03, 8.52, 34.27], [-0.13, 7.49, 33.61], [-2.27, 5.75, 32.2], [-0.12, 7.17, 31.39], [-1.88, 4.82, 31.51], [-1.49, 3.91, 30.79], [1.12, 3.83, 48.98], [-0.45, 5.48, 48.5], [1.0, 2.69, 48.58], [1.6, 6.57, 48.17], [3.08, 4.54, 46.18], [1.55, 6.3, 45.78], [-0.61, 4.13, 45.71], [-0.69, 3.0, 45.23], [1.52, 5.88, 43.46], [-0.81, 2.63, 42.92], [1.34, 4.79, 42.92], [1.16, 3.7, 42.39], [-10.2, 14.57, 40.62], [1.15, 3.4, 40.09], [-0.3, 6.28, 40.09], [-0.47, 5.19, 39.55], [1.12, 3.1, 37.78], [-0.49, 4.89, 37.25], [0.95, 2.01, 37.25], [1.49, 5.97, 36.72], [3.07, 3.86, 34.91], [1.53, 5.69, 34.42], [-0.6, 3.52, 34.43], [-0.68, 2.4, 33.94], [1.59, 5.51, 32.15], [-0.61, 1.94, 31.55], [1.52, 4.41, 31.63], [1.41, 3.35, 31.01]], "largest_force_eV_per_A": 0.151}, "notes_on_the_results": {"warnings": ["GaSb's bare levels, and so the dipole, are those of its partly filled plane, and may be far from a real surface's. So may the line-up, where the crystals hardly bond.", "Alone, the slab of GaSb has rearranged, moving an atom of Ga by 1.3 Å, much as in the joined cell. Its bare levels are that slab's, and the work is measured against it."]}, "run_times": ["structure search with the learned potential PET-MAD and D3 (264 atoms): 993 s on 16 vCPUs (AMD EPYC).", "r²SCAN+rVV10 potentials and edges of a bulk crystal in our DFT code, 2 runs (2 to 4 atoms): 4 s each on 16 vCPUs (AMD EPYC).", "HSE06 band edges of a bulk crystal in our DFT code, 2 runs (2 to 4 atoms): 6 to 8 s each on 16 vCPUs (AMD EPYC).", "r²SCAN+rVV10 relaxation of a slab in our DFT code, 2 runs (264 atoms): 2,278 to 2,907 s each on 60 vCPUs (Intel Xeon).", "r²SCAN+rVV10 single point of a slab in our DFT code, 2 runs (264 atoms): 437 to 499 s each on 60 vCPUs (Intel Xeon).", "r²SCAN+rVV10 relaxation of a slab in our DFT code, 3 runs (96 to 168 atoms): 351 to 958 s each on 16 vCPUs (Intel Xeon).", "r²SCAN+rVV10 single point of a slab in our DFT code, 3 runs (96 to 168 atoms): 246 to 352 s each on 16 vCPUs (Intel Xeon)."]}